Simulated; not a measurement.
{"series": "Selective deposition: MoF₆ [molybdenum hexafluoride] on a layer of SiMe₂(NMe₂)₂ [bis(dimethylamino)dimethylsilane] on each surface", "what_changes": "the surface", "about": "These values are gathered from the members' own records, and the series may have further members that aren't given here. A pair of members is compared in the methods that have both. The methods disagree on it if two put it in opposite orders, each by more than any stated margin, and it's otherwise too close to tell if one is within that margin. Signs are counted likewise. A percentage is null where the mean size is within the margin. Agreement between methods doesn't show that they're right.", "quantities": [{"quantity": "the whole precursor's adsorption energy on the full layer, in eV", "methods_and_checks": ["Plane-wave PAW DFT on slabs in the DFT code. Learned potentials proposed the structures, r²SCAN+rVV10 converged them, and any other method is a single point on those. Energies have no zero-point terms. Each member has the fastest of its searched reactions, by transition-state theory at 250 °C and 10 Pa, so the sort can change along the series. A product can fall back until its by-product leaves, or until a further step uses it up, which is assumed to take a second. An H atom that splits off an arriving molecule on a metal is assumed not to return. The layer is one packing in a small periodic cell, on an ideal slab, and a missing molecule repeats in every cell. A real layer has a range of gaps, and boundaries and dirt, and can spread aside to make room. A co-reactant can also change it, as by hydrolysing a silane's remaining ligands. So these numbers don't say whether a real film grows. No barrier in a layer has been checked against a measurement. Forty cases on layers were searched again, from another seed and with twice the effort. In r²SCAN+rVV10, 76 bound states moved by 0.06 eV on average (5% of the binding), and three were lower by 0.2 to 0.9 eV. 126 reactions' tops moved by 0.15 eV (13% of their mean distance from the gas's level): 12 were lower by 0.2 to 1.3 eV, and 14 higher by 0.2 to 1.0. So the fastest rate at 250 °C moved over a hundredfold on 17 of 75 faces. Both searches share their potentials and their rules for sites, and can miss the same path. These are calculated steps on ideal slabs, and no forecast of whether or where a film grows, even where the methods agree. A rule that we built on such steps called 22 of 50 published cases of selective deposition rightly (44%), where always saying “no selectivity” gets 25."], "members": [{"member": "amorphous Al₂O₃ with 7.2 OH per nm²", "note": "No sound bound state of the whole precursor was found."}, {"member": "amorphous SiO₂ with 4.1 OH per nm²", "r²SCAN+rVV10": -0.64, "rev-vdW-DF2": -0.6, "optB88-vdW": -0.82, "HSE06-D3(BJ)": -0.51}, {"member": "bare Mo(110)", "note": "It's held by a transfer of charge, with no bond, and so this depends on its coverage.", "r²SCAN+rVV10": -2.65, "rev-vdW-DF2": -2.18, "optB88-vdW": -2.44}, {"member": "bare W(110)", "r²SCAN+rVV10": -3.2, "rev-vdW-DF2": -2.18, "optB88-vdW": -2.54}]}, {"quantity": "the energy of the fastest reaction's top on the full layer, from the reactants, in eV"}, {"quantity": "the whole precursor's adsorption energy on the layer with one molecule missing, in eV", "methods_and_checks": ["Plane-wave PAW DFT on slabs in the DFT code. Learned potentials proposed the structures, r²SCAN+rVV10 converged them, and any other method is a single point on those. Energies have no zero-point terms. Each member has the fastest of its searched reactions, by transition-state theory at 250 °C and 10 Pa, so the sort can change along the series. A product can fall back until its by-product leaves, or until a further step uses it up, which is assumed to take a second. An H atom that splits off an arriving molecule on a metal is assumed not to return. The layer is one packing in a small periodic cell, on an ideal slab, and a missing molecule repeats in every cell. A real layer has a range of gaps, and boundaries and dirt, and can spread aside to make room. A co-reactant can also change it, as by hydrolysing a silane's remaining ligands. So these numbers don't say whether a real film grows. No barrier in a layer has been checked against a measurement. Forty cases on layers were searched again, from another seed and with twice the effort. In r²SCAN+rVV10, 76 bound states moved by 0.06 eV on average (5% of the binding), and three were lower by 0.2 to 0.9 eV. 126 reactions' tops moved by 0.15 eV (13% of their mean distance from the gas's level): 12 were lower by 0.2 to 1.3 eV, and 14 higher by 0.2 to 1.0. So the fastest rate at 250 °C moved over a hundredfold on 17 of 75 faces. Both searches share their potentials and their rules for sites, and can miss the same path. These are calculated steps on ideal slabs, and no forecast of whether or where a film grows, even where the methods agree. A rule that we built on such steps called 22 of 50 published cases of selective deposition rightly (44%), where always saying “no selectivity” gets 25."], "members": [{"member": "amorphous Al₂O₃ with 7.2 OH per nm²", "r²SCAN+rVV10": -1.27, "rev-vdW-DF2": -0.85, "optB88-vdW": -1.1, "HSE06-D3(BJ)": -1.08}, {"member": "amorphous SiO₂ with 4.1 OH per nm²", "r²SCAN+rVV10": -0.49, "rev-vdW-DF2": -0.42, "optB88-vdW": -0.61, "HSE06-D3(BJ)": -0.4}, {"member": "bare Mo(110)", "r²SCAN+rVV10": -5.05, "rev-vdW-DF2": -4.27, "optB88-vdW": -4.53}, {"member": "bare W(110)", "r²SCAN+rVV10": -3.95, "rev-vdW-DF2": -3.08, "optB88-vdW": -3.32}]}, {"quantity": "the energy of the fastest reaction's top on the layer with one molecule missing, from the reactants, in eV"}]}